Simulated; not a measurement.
{"reaction": "TiBr4 + GeH4 → TiHBr3 + GeH3Br", "what": "Exchange of ligands in the gas: Br on Ti changes places with H on the Ge of GeH4.", "about": "One reaction of two uncharged molecules in the gas. The first is a precursor for atomic layer or chemical vapour deposition, a fragment of one or the product of its earlier exchanges, and the other a co-reactant, etchant, by-product or radical that it may meet. Such reactions run where doses overlap, and are only analogues of those on a surface. The reaction was listed by rule, so the same pair may react faster in another way, and its molecules may never have been made. Each is taken as a monomer, though some, such as BH3 and many of Al's, dimerise. Formulas show which atoms are joined, and no multiple bonds.", "method": {"program": "PySCF 2.15.1, in Gaussian basis sets with density fitting. Elements beyond Kr have scalar-relativistic core potentials, and lighter ones no relativity.", "search": "The learned potential OrbMol-v2 searched each molecule's shapes, conformers and spins. It sought the path from random guesses with the bonds half made, and by drawing the free molecules together, and followed each saddle down on both sides. Isomers of one complex are taken to interconvert freely.", "structures": "The lowest few forms of each molecule and the lowest path's saddles were relaxed in ωB97X-D3(BJ), in def2-TZVP with def2-SVP on C and H. So were that path's intermediates, and the reactants' complex and the deepest one where the potential binds them by over 34 kJ/mol, in one whole spin. That functional also gave the harmonic vibrations (by finite differences), the dipoles, the Mayer bond orders and the Hirshfeld charges, whose free atoms are spherical, spin-restricted Hartree–Fock ones.", "energies": "Single points on those structures in def2-TZVPD, with no counterpoise correction. ωB97M-V is the main method, and each molecule has the spin that is lowest in it. Open shells are unrestricted, and so is a singlet saddle, pair's complex or molecule with a partly filled d shell, where ωB97X-D3(BJ) finds that lower. Those states were tested for stability only in that functional, from which the others start. The d⁰ molecules of Cr, Ru and Os were tested too, unless a doubt says otherwise, but are taken as open shells only where all four functionals prefer that by 8 kJ/mol or more, since exact exchange favours it. Other singlet molecules are restricted and untested. r²SCAN has no exact exchange, and usually puts barriers too low. Spin–orbit coupling is left out, but for the levels of free O, OH and halogen atoms, which are from separate first-order PBE0 runs in our DFT code.", "CCSD(T)": "On restricted Hartree–Fock orbitals with a frozen core, in def2-TZVPP, plus MP2's change on going to def2-QZVPP. It isn't extrapolated to a complete basis. Transition metals' outer s and p shells, and the d shells of Ga to Br and In to I, are correlated in these valence bases with no counterpoise correction, which overbinds their saddles and complexes (by up to 26 kJ/mol, or 39%, in a few tests in MP2).", "thermal_terms": "Ideal gases at 1 bar, of rigid rotors with unscaled harmonic vibrations, each in one conformer. The entropy of modes under about 100 cm⁻¹ is damped by Grimme's formula. All the methods share these terms.", "rates": "Transition-state theory from the free reactants over each saddle, with Eckart's tunnelling. That is in series with their meeting, as hard spheres 5 Å across, and with the products' parting, by detailed balance with such a meeting (or for a single product, with its falling apart at kT/h). They're forward rates, in the limit of high pressure, with any complex in a steady state. An error of 10 kJ/mol changes one eightfold at 300 °C. The shared entropies' error can be tenfold too, and isn't in the spread."}, "known_errors": ["Against measurements on small molecules, ωB97M-V missed three of our five marks. Its reaction enthalpies are off by 7 kJ/mol on average (8%) in 27 cases with no transition metal, which passed, and by 20 (24%) in 14 with one, which missed. Its 16 rates of abstraction are off threefold on average, which passed. Its 12 other rates are off twentyfold, and their changes between like cases by 106%, which missed. The worst are its only two of transition metals: Ti(NMe2)4 with NH3 is ten million times too slow, for no known reason, and Fe(CO)4 with H2, which changes spin, 20,000 times too fast. Its 20 activation energies are off by 7 kJ/mol (42%), which missed. In that order CCSD(T), which lacks that Ti case, is off by 6%, 16%, elevenfold, eightfold and 21%. Four more cases have no calculated rate. Nearly all the rates are of silanes and germanes, and none is of Mo, W, Ru, Rh or Ir, nor of an exchange between centres, a silylation, an addition to an oxo or a transfer of O.", "In 47 random cases with a rate, most of them small, a separate search from other random starts gave one over ten times higher in 1 (2%), by 300,000 times, and over ten times lower in 2.", "DFT refines only the potential's lowest saddle for a stage, unless that fails. "], "molecules": {"TiBr4": {"spin": "singlet", "reacting_bonds": ["Ti–Br 2.30 Å, order 1.24"], "dipole_D": 0.0, "symmetry_number": 12}, "GeH4": {"spin": "singlet", "reacting_bonds": ["Ge–H 1.53 Å, order 0.96"], "charges_e": ["Ge +0.24"], "dipole_D": 0.0, "symmetry_number": 12}, "TiHBr3": {"spin": "singlet", "reacting_bonds": ["Ti–H 1.65 Å, order 0.97"], "dipole_D": 0.13, "symmetry_number": 3}, "GeH3Br": {"spin": "singlet", "reacting_bonds": ["Ge–Br 2.30 Å, order 1.01"], "charges_e": ["Ge +0.30"], "dipole_D": 1.96, "symmetry_number": 3}}, "reaction_enthalpy_at_298_K_kJ_mol": {"ωB97M-V": 88.1, "PW6B95-D3(BJ)": 103.6, "PBE0-D3(BJ)": 103.6, "r²SCAN-D4": 115.8, "CCSD(T)": 108.4, "range": "27.7 kJ/mol, 27% of their mean size", "signs": "agree"}, "of_which_zero_point_kJ_mol": -0.5, "reaction_entropy_at_298_K_J_mol_K": 35.7, "ωB97M-V_reaction_free_energy_at_1_bar_kJ_mol": {"100 °C": 74.4, "200 °C": 70.2, "300 °C": 65.8, "400 °C": 61.3}, "paths": [{"whole_spin": "singlet", "tries": 192, "path": "The lowest found. A lower one may exist.", "stages": [{"saddle_between": "the reactants' complex and the products' complex, by descents in DFT", "imaginary_mode_cm-1": "198i", "enthalpy_over_the_free_reactants_at_298_K_kJ_mol": {"ωB97M-V": 136.0, "PW6B95-D3(BJ)": 128.3, "PBE0-D3(BJ)": 124.3, "r²SCAN-D4": 135.4, "CCSD(T)": 137.7, "range": "13.4 kJ/mol, 10% of their mean size", "signs": "agree"}, "of_which_zero_point_kJ_mol": 2.8, "entropy_at_298_K_J_mol_K": -125.2, "parting": ["Ti–Br 2.52 Å, order 0.74", "Ge–H 1.79 Å, order 0.36"], "forming": ["Ti–H 1.74 Å, order 0.55", "Ge–Br 2.58 Å, order 0.52"], "other_bonds_between_the_two": ["Ti–Ge 3.27 Å, order 0.18"], "charge_on_the_first_reactants_atoms_e": -0.08, "structure_Å": "Ti 0.00 0.00 0.00; Br -1.06 2.09 -0.14; Br -2.26 -1.06 -0.33; Br 1.56 0.00 -1.70; Br 0.95 -0.10 2.10; Ge -0.79 -3.17 -0.16; H -2.12 -3.94 -0.33; H -0.23 -3.52 1.22; H 0.24 -1.72 -0.03; H 0.08 -3.51 -1.38"}]}], "rates": {"°C": [100, 200, 300, 400], "log10_rate_constant_cm3_per_molecule_and_s": {"ωB97M-V": [-32.1, -27.9, -25.2, -23.3], "PW6B95-D3(BJ)": [-31.0, -27.1, -24.5, -22.7], "PBE0-D3(BJ)": [-30.4, -26.6, -24.1, -22.4], "r²SCAN-D4": [-32.0, -27.9, -25.2, -23.2], "CCSD(T)": [-32.3, -28.1, -25.4, -23.4], "range": [1.9, 1.5, 1.3, 1.0]}, "ωB97M-V_log10_chance_per_collision": [-22.5, -18.4, -15.8, -13.9], "ωB97M-V_limited_at_300_°C_by": "a saddle", "ωB97M-V_tunnelling_factor_at_the_highest_saddle": [1.0, 1.0, 1.0, 1.0]}, "run_times": ["search over shapes, conformers and spins, with the learned potential OrbMol-v2, 4 runs (5 atoms): 10 to 21 s each on 4 vCPUs (AMD EPYC, Intel Xeon).", "ωB97X-D3(BJ) relaxations and vibrations, and single points in four functionals, in PySCF, 2 runs (5 atoms): 195 to 581 s each on 8 vCPUs (AMD EPYC).", "ωB97X-D3(BJ) relaxations and vibrations, and single points in four functionals, in PySCF, 2 runs (5 atoms): 24 to 64 s each on 4 vCPUs (AMD EPYC).", "search for a reaction's path, with the learned potential OrbMol-v2, 2 runs (10 atoms): 171 to 308 s each on 16 vCPUs (AMD EPYC, Intel Xeon).", "ωB97X-D3(BJ) saddle search and vibrations, and single points in four functionals, in PySCF (10 atoms): 3,950 s on 16 vCPUs (AMD EPYC).", "CCSD(T) in a triple-zeta basis, and MP2 in that and a quadruple-zeta one, in PySCF (10 atoms): 9,182 s on 32 vCPUs (AMD EPYC).", "CCSD(T) in a triple-zeta basis, and MP2 in that and a quadruple-zeta one, in PySCF, 2 runs (5 atoms): 428 to 996 s each on 16 vCPUs (AMD EPYC).", "CCSD(T) in a triple-zeta basis, and MP2 in that and a quadruple-zeta one, in PySCF, 2 runs (5 atoms): 44 to 83 s each on 4 vCPUs (AMD EPYC, Intel Xeon)."]}